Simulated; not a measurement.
{"formula": "Ba3P3N7", "space_group": "P2/c", "property": "Bader charges", "method": {"name": "r²SCAN, with Bader's analysis of the density", "program": "our DFT code", "known_error": "In our tests on over 100 crystals, our DFT code's and VASP's mean charges of an element differed by 0.01 e in the median, and by about 0.3 e at most, in perchlorates, where our DFT code's match a calculation with all the electrons."}, "notes": ["Sites are numbered by element in the order of the structure's list, and are given only where an element's atoms differ by 0.05 e or more.", "A Bader charge is not an oxidation state: in a salt it's usually smaller, and in an alloy it also counts how the atoms share the space.", "Our own script averages the atoms' charges, and gives any maximum of the density on a bond between two like atoms of a non-metal or metalloid to those atoms.", "The remaining notes are on the crystal's structure and ground state.", "The gap in r²SCAN is typically 20 to 30% too narrow, by our tests."], "values": {"mean_charges_e": {"Ba": 1.49, "P": 3.55, "N": -2.16}, "charges_of_unlike_sites_e": {"N1": -2.19, "N2": -2.1, "N3": -2.2, "N4": -2.18}, "mean_basin_volumes_Å3": {"Ba": 24.4, "P": 3.5, "N": 16.0}}, "structure": {"cell": {"a": 7.162, "b": 7.83, "c": 7.214, "beta": 104.29}, "sites": [["Ba", "2e", 0, 0.0386, 0.25], ["Ba", "4g", 0.2387, 0.394, 0.9589], ["P", "2f", 0.5, 0.1202, 0.25], ["P", "4g", 0.3332, 0.2017, 0.577], ["N", "2f", 0.5, 0.7082, 0.25], ["N", "4g", 0.1244, 0.2772, 0.5696], ["N", "4g", 0.3342, 0.0075, 0.1059], ["N", "4g", 0.3899, 0.2509, 0.3693]], "relaxed_in": "r²SCAN", "starting_structure": "a guess, made by putting other elements into another crystal's structure, and relaxing or resizing it with learned potentials"}, "ground_state": {"method": "r²SCAN", "program": "our DFT code", "energy_above_hull_meV_per_atom": 0, "magnetic_order": "none"}, "run_times": {"this_property": ["Our DFT code, r²SCAN single point with Bader charges (26 atoms, 120 k-points): 25 s on 16 vCPUs (AMD EPYC)."]}}